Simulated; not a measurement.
{"film": "amorphous In–Ga oxide (In:Ga = 2:1)", "defect": "an added H₂ molecule", "series": "H₂ molecules in amorphous In–Ga oxide (In:Ga = 2:1), from site to site", "method": "Plane-wave PAW DFT in our DFT code, at the one k-point (¼, ¼, ¼) and at the film's own fixed lattice. r²SCAN found the structures, with the middle of a smooth cutoff at 330 eV in the searches and then at 540 eV. HSE06, DD-PBE0 and HISS are single points at those structures, at 510 eV. DD-PBE0 has 1/ε∞ = 0.259 of exact exchange, by the film's calculated ε∞, and HISS is a double range-separated hybrid. An even number of electrons was relaxed without spin, and then tested for a lower magnetic state in r²SCAN, but in the hybrids only at saddles with a narrow gap. \"HSE06, relaxed\" is no single point, but has each structure converged again in HSE06. At each charge DFT relaxed starting structures about the site, and for a full shell that stayed there a learned potential proposed more. The lowest form at the site was taken, which needn't be the lowest in the cell. Where hops were searched, it then settled, step by step, into any lower minimum that it reaches with its electrons kept, either over less than 0.2 eV or, if that minimum is no hop away, by a way no higher than its lowest hop. Values are for the settled form unless they say otherwise. Only intact H₂ was searched, and a split pair may lie lower. Its turning is treated as a harmonic vibration, which is crude in a wide void. A hop moves an O or H by over 1.5 Å to another site, or changes what an H is bonded to. It keeps any trapped electrons at every minimum and saddle on its way, and in r²SCAN has a barrier back of at least 0.15 eV. Its barrier is r²SCAN's highest saddle over the start, with no zero-point energy or correction for images. Where it has several, those within 0.1 eV of that one were tested too, and some lower ones, as where its prefactor is large. Its rate adds the waiting time over any of them that lengthens the wait by a quarter or more in some method. An untested one may still be the slowest. A rate is along that one way, and counts no time in any minimum but the start. A hop's end may fall further. A single hop may be undone, so these aren't the activation energies of diffusion. Climbing-image nudged elastic bands (NEBs) ran towards the likeliest neighbouring minima. A saddle was sought at each hump, and any that converged was relaxed down both sides, until saddles, or NEBs with no hump, joined the two ends, or a few rounds had run. The lowest hops found are given, with each sort of end in turn. Rates are from harmonic transition-state theory with quantum modes and no thermal expansion, times Skodje and Truhlar's tunnelling factor for a parabolic barrier. A prefactor is one saddle's rate divided by exp(−barrier/kT), so it includes the zero-point energy, which the barrier leaves out. Every method's rate has r²SCAN's prefactor, in which any other mode within 15 cm⁻¹ of zero counts as 15. The modes are the whole cell's, at the lower cutoff. Structures and charges are r²SCAN's. In, Ga and Zn count as bonded to O within 2.65, 2.35 and 2.5 Å, and to H within 2.45, 2.2 and 2.25. A bond to O is broken or made if it passes that by 0.15 Å on both sides. Coordinates are in Å from the O, the vacant site, the H or the middle of two H.", "film's_making": "The film is modelled by 8 cubic, periodic and stoichiometric cells of 180 atoms, with no surface and no hydrogen of their own. A learned potential cooled each from a melt, at 10 K/ps from 1,900 to 700 K, at no pressure. r²SCAN relaxed the cells to zero pressure, though a cube keeps a shear stress of about 1 GPa, and aged them: it put a vacancy (neutral, and +2) or a proton at each O, or a hydride beside each metal atom, relaxed, undid that and relaxed again, and kept any form that was over 0.04 eV lower with no O–O or metal–metal bond. A wider search can still find lower ones. A sputtered or ALD film isn't made so, and its structure may differ.", "known_errors": "At 34 sites r²SCAN's search was repeated with twice the effort and another seed. Of their 50 lowest barriers, 37 stayed within 0.05 eV. The rest moved by a median of 24%, and three several-fold, mostly as the defect began in another form. At the full cutoff and with opposite finite differences, 12 hops' r²SCAN prefactors moved by 0.08 of a decade (root mean square; 20%), but the harmonic approximation itself wasn't tested. Converged again in cells eight times as large, in r²SCAN at the lower cutoff, 61 barriers moved by 0.10 eV (root mean square; 12% of their mean), and most where the defect rearranges the film widely. Nine more had saddles whose filled level lay over r²SCAN's conduction edge or within 0.3 eV of it, and at least four of those ionised. Even with their electrons kept at the defect, the nine fell by 25% on average (17% in HSE06 at those structures), and two by over 75%. At the same structures, 31 r²SCAN barriers differed in VASP by 0.05 eV (root mean square; 6%). Against the RPA at the same structures, 36 barriers of defects with H were on average 12% lower in r²SCAN, and 7 to 8% in HSE06 and DD-PBE0, while HISS's scattered by 12%. For 24 of bare vacancies, the root mean square difference was 5% in HSE06 and DD-PBE0, 10% in r²SCAN and 14% in HISS.", "lab_check": "We found no measured barrier or rate that is known to be this defect's, so these values are unchecked. Models of films' anneals and transistors' drift that were built on like calculations have missed their tests against measurements.", "cell": {"atoms": "In48 Ga24 O108", "side_Å": 13.15, "film's_density_g/cm³": 6.44}, "site": "cell 2, site 76, an O that was chosen beside its cell's widest void", "charges": [{"charge": "0", "start": {"hydrogen_is": "H₂", "hydrogen": [{"nearest_O_Å": 2.211, "other_H_Å": 0.745, "Bader_charge_e": -0.03}, {"nearest_O_Å": 2.099, "other_H_Å": 0.745, "Bader_charge_e": 0.01}]}, "search": "33 relaxations at neighbouring places, 29 NEBs and 31 saddles", "hops": [{"hop": "from H₂ to one H on metal and a hydroxyl", "saddles_on_the_way": 1, "H_moves_Å": [1.57, 0.89], "film's_change": {"furthest_move": "O by 0.66 Å", "move_over_0.5_Å": "1 O", "bonds_broken": "1 In–O and 1 Ga–O", "bonds_made": "2 In–O"}, "saddle": {"its_unstable_mode_moves_most": "H", "hydrogen": [{"nearest_O_Å": 1.255, "next_O_Å": 2.38, "between_those_O_Å": 2.76, "nearest_O's_metals": "Ga at 1.99 Å (6 O), In at 2.10 Å (5 O), Ga at 2.19 Å (5 O)", "other_H_Å": 0.992, "Bader_charge_e": 0.41}, {"nearest_O_Å": 2.243, "its_metals": "In at 2.05 Å (5 O)", "other_H_Å": 0.992, "Bader_charge_e": -0.41}], "atoms_within_3.5_Å_of_the_moving_H_xyz": "H 0.00 0.00 0.00; H -0.42 0.53 0.73; O 0.47 -0.57 -1.02; O 1.89 1.42 0.25; In -2.40 0.20 0.31; O -1.64 -1.74 0.55; O -1.44 1.59 -1.25; Ga 2.29 0.19 -1.20; In 0.29 2.62 -0.36; In -0.34 -2.51 -0.88; Ga -0.48 0.64 -2.58; O 1.18 1.45 -2.36; O 1.46 -0.99 2.77; O -1.65 -0.77 -2.99", "imaginary_wavenumber_cm⁻¹": 961}, "end": {"hydrogen_is": "one H on metal and a hydroxyl", "hydrogen": [{"nearest_O_Å": 0.977, "next_O_Å": 2.35, "between_those_O_Å": 2.68, "nearest_O's_metals": "Ga at 1.95 Å (6 O), In at 2.11 Å (5 O)", "other_H_Å": 1.78, "Bader_charge_e": 0.6}, {"nearest_O_Å": 2.427, "its_metals": "In at 1.97 Å (5 O), In at 2.01 Å (6 O)", "other_H_Å": 1.78, "Bader_charge_e": -0.46}]}, "end_over_the_start_eV": {"r²SCAN": 0.38, "HSE06": 0.26, "DD-PBE0": 0.25, "HISS": 0.19, "HSE06, relaxed": 0.26}, "barrier_eV": {"r²SCAN": 0.74, "HSE06": 0.72, "DD-PBE0": 0.72, "HISS": 0.77, "HSE06, relaxed": 0.71}, "barrier's_range_across_methods": {"eV": 0.05, "percent_of_their_mean": 7}, "zero-point_change_eV": -0.03, "rates": {"100 °C": {"prefactor_THz": 76.0, "log10_of_the_rate_per_second": {"r²SCAN": 3.9, "HSE06": 4.2, "DD-PBE0": 4.1, "HISS": 3.5, "HSE06, relaxed": 4.2}, "range_in_decades": 0.7, "H's_rate_over_D's": 3.2}, "250 °C": {"prefactor_THz": 35.0, "log10_of_the_rate_per_second": {"r²SCAN": 6.4, "HSE06": 6.6, "DD-PBE0": 6.6, "HISS": 6.1, "HSE06, relaxed": 6.7}, "range_in_decades": 0.5, "H's_rate_over_D's": 2.5}, "400 °C": {"prefactor_THz": 22.0, "log10_of_the_rate_per_second": {"r²SCAN": 7.8, "HSE06": 8.0, "DD-PBE0": 7.9, "HISS": 7.6, "HSE06, relaxed": 8.0}, "range_in_decades": 0.4, "H's_rate_over_D's": 2.2}}}, {"hop": "from H₂ to one H on metal and a hydroxyl", "saddles_on_the_way": 1, "H_moves_Å": [1.29, 2.29], "film's_change": {"furthest_move": "O by 0.46 Å", "bonds_made": "2 In–O"}, "saddle": {"its_unstable_mode_moves_most": "H", "hydrogen": [{"nearest_O_Å": 1.242, "next_O_Å": 2.69, "between_those_O_Å": 2.97, "nearest_O's_metals": "In at 2.11 Å (5 O), In at 2.21 Å (6 O), In at 2.22 Å (5 O)", "other_H_Å": 0.97, "Bader_charge_e": 0.39}, {"nearest_O_Å": 2.186, "its_metals": "In at 2.02 Å (6 O)", "other_H_Å": 0.97, "Bader_charge_e": -0.4}], "atoms_within_3.5_Å_of_the_moving_H_xyz": "H 0.00 0.00 0.00; H 0.96 -0.01 0.10; O -1.15 -0.17 -0.44; In 0.09 -1.07 -2.05; O 0.85 0.78 -2.43; In -2.26 -1.41 1.00; In -2.24 1.61 -0.77; O 1.45 -2.29 -1.07; In 2.73 -0.96 0.39; O -1.02 -0.84 2.60; O 2.05 0.40 2.11; Ga 0.81 -0.76 2.80; O -1.18 -3.02 0.21; O -2.24 2.04 1.30; O 1.69 -2.19 1.82", "imaginary_wavenumber_cm⁻¹": 778}, "end": {"hydrogen_is": "one H on metal and a hydroxyl", "hydrogen": [{"nearest_O_Å": 0.98, "next_O_Å": 2.7, "between_those_O_Å": 3.05, "nearest_O's_metals": "In at 2.15 Å (5 O), In at 2.28 Å (6 O), In at 2.29 Å (5 O)", "other_H_Å": 1.667, "Bader_charge_e": 0.58}, {"nearest_O_Å": 2.376, "its_metals": "In at 1.82 Å (6 O), In at 2.17 Å (5 O)", "other_H_Å": 1.667, "Bader_charge_e": -0.45}]}, "end_over_the_start_eV": {"r²SCAN": 0.54, "HSE06": 0.41, "DD-PBE0": 0.41, "HISS": 0.4, "HSE06, relaxed": 0.37}, "barrier_eV": {"r²SCAN": 0.74, "HSE06": 0.76, "DD-PBE0": 0.77, "HISS": 0.89, "HSE06, relaxed": 0.77}, "barrier's_range_across_methods": {"eV": 0.15, "percent_of_their_mean": 20}, "zero-point_change_eV": -0.05, "rates": {"100 °C": {"prefactor_THz": 44.0, "log10_of_the_rate_per_second": {"r²SCAN": 3.7, "HSE06": 3.4, "DD-PBE0": 3.2, "HISS": 1.6, "HSE06, relaxed": 3.2}, "range_in_decades": 2.1, "H's_rate_over_D's": 2.9}, "250 °C": {"prefactor_THz": 20.0, "log10_of_the_rate_per_second": {"r²SCAN": 6.2, "HSE06": 6.0, "DD-PBE0": 5.9, "HISS": 4.7, "HSE06, relaxed": 5.9}, "range_in_decades": 1.5, "H's_rate_over_D's": 2.4}, "400 °C": {"prefactor_THz": 12.0, "log10_of_the_rate_per_second": {"r²SCAN": 7.6, "HSE06": 7.4, "DD-PBE0": 7.3, "HISS": 6.4, "HSE06, relaxed": 7.3}, "range_in_decades": 1.2, "H's_rate_over_D's": 2.1}}}, {"hop": "H₂ moves to another place", "saddles_on_the_way": 1, "H_moves_Å": [3.36, 3.94], "film's_change": {"furthest_move": "O by 0.43 Å"}, "saddle": {"its_unstable_mode_moves_most": "H", "hydrogen": [{"nearest_O_Å": 2.16, "its_metals": "In at 2.33 Å (5 O)", "other_H_Å": 0.738, "Bader_charge_e": -0.05}, {"nearest_O_Å": 2.167, "its_metals": "In at 2.32 Å (5 O)", "other_H_Å": 0.738, "Bader_charge_e": 0.03}], "atoms_within_3.5_Å_of_the_moving_H_xyz": "H 0.00 0.00 0.00; H 0.62 -0.35 0.19; O 1.07 1.81 -0.53; O -1.81 -0.55 -1.30; In -0.47 -2.08 -0.90; O -0.53 -1.89 1.28; O 0.71 -0.69 -2.31; O 2.03 -0.14 1.82; Ga 0.50 -0.98 2.52; In -0.83 2.62 -0.15; Ga 2.06 1.56 1.05; O -2.16 1.57 1.05; Ga -0.83 0.41 -2.79; In 2.47 0.55 -1.70; O -1.54 2.03 -2.05; O -0.65 0.18 3.41", "imaginary_wavenumber_cm⁻¹": 350}, "end": {"hydrogen_is": "H₂", "hydrogen": [{"nearest_O_Å": 2.092, "other_H_Å": 0.747, "Bader_charge_e": -0.08}, {"nearest_O_Å": 2.006, "its_metals": "In at 2.45 Å (4 O)", "other_H_Å": 0.747, "Bader_charge_e": 0.05}]}, "end_over_the_start_eV": {"r²SCAN": 0.58, "HSE06": 0.6, "DD-PBE0": 0.59, "HISS": 0.62, "HSE06, relaxed": 0.61}, "barrier_eV": {"r²SCAN": 1.0, "HSE06": 1.01, "DD-PBE0": 1.01, "HISS": 1.05, "HSE06, relaxed": 1.03}, "barrier's_range_across_methods": {"eV": 0.05, "percent_of_their_mean": 5}, "zero-point_change_eV": 0.02, "rates": {"100 °C": {"prefactor_THz": 1.8, "log10_of_the_rate_per_second": {"r²SCAN": -1.3, "HSE06": -1.3, "DD-PBE0": -1.3, "HISS": -2.0, "HSE06, relaxed": -1.7}, "range_in_decades": 0.7, "H's_rate_over_D's": 1.1}, "250 °C": {"prefactor_THz": 2.1, "log10_of_the_rate_per_second": {"r²SCAN": 2.7, "HSE06": 2.6, "DD-PBE0": 2.6, "HISS": 2.2, "HSE06, relaxed": 2.4}, "range_in_decades": 0.5, "H's_rate_over_D's": 1.2}, "400 °C": {"prefactor_THz": 2.3, "log10_of_the_rate_per_second": {"r²SCAN": 4.8, "HSE06": 4.8, "DD-PBE0": 4.8, "HISS": 4.5, "HSE06, relaxed": 4.7}, "range_in_decades": 0.4, "H's_rate_over_D's": 1.3}}}]}], "note_on_the_runs": "A run of rough relaxations has up to four, with the time of all and the steps of the longest.", "run_times": ["rough r²SCAN relaxations of a search, in our DFT code, 9 runs (182 atoms): 174 to 2,016 s each on 4 vCPUs (AMD EPYC, Intel Xeon).", "rough r²SCAN bands, with their saddles and descents, in our DFT code, 27 runs (182 atoms): 205 to 3,583 s each on 8 vCPUs (AMD EPYC, Intel Xeon).", "rough r²SCAN bands, with their saddles and descents, in our DFT code, 2 runs (182 atoms): 224 to 786 s each on 4 vCPUs (AMD EPYC).", "r²SCAN saddle search and single point, in our DFT code, 3 runs (182 atoms): 473 to 530 s each on 8 vCPUs (Intel Xeon).", "single points in HSE06, DD-PBE0, HISS, with the search for lower states, in our DFT code, 5 runs (182 atoms): 43 to 74 s each on one H100.", "HSE06 saddle search and single point, in our DFT code, 3 runs (182 atoms): 32 to 44 s each on one H100.", "r²SCAN relaxation and single point, in our DFT code, 3 runs (182 atoms): 313 to 520 s each on 8 vCPUs (Intel Xeon).", "HSE06 relaxation and single point, in our DFT code, 2 runs (182 atoms): 33 to 35 s each on one H100.", "the whole cell's rough r²SCAN force constants, by finite differences, in our DFT code, 4 runs (182 atoms): 15,536 to 27,141 s each on 4 vCPUs (AMD EPYC, Intel Xeon).", "single points in HSE06, DD-PBE0, HISS, with the search for lower states, in our DFT code (182 atoms): 1,267 s on 16 vCPUs (Intel Xeon).", "HSE06 relaxation and single point, in our DFT code (182 atoms): 1,371 s on 16 vCPUs (Intel Xeon)."]}